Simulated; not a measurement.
{"material": "amorphous Al₅₆Si₃₁Mg₁₃ oxide", "family": "silicate, aluminate and oxynitride glasses", "design": {"Al": 56, "Mg": 13, "Sr": 0, "La": 0, "Y": 0, "Sc": 0, "Ta": 0, "Ti": 0, "nitrogen": 0}, "nominal_atomic_percent": {"Al": 21.62, "Si": 11.97, "Mg": 5.02, "O": 61.39}, "method": "One small cell of this glass, which a learned potential quenched from the melt. r²SCAN in the DFT code relaxed the atoms without spin, in a cell whose volume the potential had set, and HSE06 was run on the result. A gap lies between a cell's highest filled and lowest empty levels at Γ, so tail and defect states count. The formation energy is from the elements' crystals and O₂ and N₂ molecules, with no correction. The quench is many orders of magnitude faster than any real melt's, and the glass has no hydrogen or pores, so a deposited film may be denser or lighter. This composition may crystallise or unmix when it is really melted.", "check_against_measurements": "None of these values has been checked against measurements.", "atoms_in_the_cell": {"Al": 18, "Mg": 4, "O": 51, "Si": 10}, "shows_crystalline_order": false, "formation_energy_ev_per_atom": -3.043, "r2scan_gap_ev": 4.107, "hse06_gap_ev": 5.175, "relaxation": {"converged": true, "steps": 6, "energy_change_ev": -0.086, "largest_force_left_ev_per_angstrom": 0.037}, "structure_from_the_learned_potential": {"cubic_cell_side_angstrom": 10.167, "positions_angstrom": {"Al": [[1.246, 5.603, 8.524], [2.163, 2.893, 4.924], [5.94, 6.247, 7.235], [4.136, 4.244, 2.922], [8.819, 4.211, 7.359], [1.247, 2.555, 7.828], [1.92, 3.794, 0.778], [4.556, 0.906, 3.884], [8.77, 7.199, 7.805], [6.013, 3.687, 6.522], [5.531, 8.661, 1.771], [3.213, 7.607, 6.837], [9.628, 1.917, 5.279], [5.637, 8.299, 8.938], [2.267, 0.121, 5.532], [4.207, 1.635, 1.326], [3.101, 5.055, 6.059], [1.342, 0.812, 0.385]], "Mg": [[3.211, 10.145, 8.586], [3.278, 6.867, 1.089], [9.923, 9.385, 6.377], [10.013, 1.831, 2.503]], "O": [[9.668, 5.652, 8.026], [7.491, 8.912, 4.262], [7.236, 8.331, 1.591], [8.171, 4.008, 2.776], [4.795, 8.05, 0.278], [9.579, 2.825, 8.334], [4.608, 7.359, 7.857], [7.096, 7.365, 8.415], [7.771, 6.188, 4.019], [5.799, 2.274, 7.478], [1.919, 1.368, 8.886], [9.822, 1.484, 0.448], [2.452, 2.075, 1.111], [0.741, 2.445, 4.085], [6.205, 7.164, 5.788], [1.833, 9.33, 9.95], [9.671, 8.055, 2.855], [3.623, 9.47, 4.391], [6.08, 0.859, 4.672], [3.134, 4.856, 1.538], [2.232, 6.178, 7.203], [0.941, 0.09, 2.138], [8.278, 3.676, 0.203], [4.605, 7.546, 2.8], [3.315, 6.987, 5.165], [5.678, 5.014, 2.81], [8.789, 7.634, 6.098], [1.652, 4.045, 9.193], [2.671, 9.252, 6.94], [1.507, 6.812, 9.819], [9.539, 8.363, 0.342], [5.35, 10.015, 8.556], [8.755, 6.096, 1.251], [10.158, 8.33, 8.127], [2.128, 7.904, 2.852], [3.104, 4.338, 4.395], [8.492, 0.527, 6.03], [6.56, 3.808, 4.899], [0.932, 9.352, 4.686], [7.144, 4.815, 7.418], [0.323, 3.97, 1.553], [4.977, 1.917, 9.994], [7.505, 1.358, 9.294], [4.73, 4.917, 6.741], [3.248, 1.525, 5.019], [4.81, 0.126, 2.122], [2.05, 3.604, 6.572], [0.884, 1.188, 6.393], [4.438, 2.486, 2.837], [9.16, 3.46, 5.892], [8.64, 1.204, 3.741]], "Si": [[8.773, 2.287, 9.675], [0.837, 8.954, 3.088], [7.583, 0.336, 4.654], [8.705, 7.7, 1.58], [0.694, 8.229, 9.616], [5.934, 1.396, 8.802], [7.558, 7.465, 5.002], [8.954, 4.51, 1.454], [7.005, 4.748, 3.684], [3.475, 7.947, 3.857]]}}, "structure_relaxed_by_dft": {"cubic_cell_side_angstrom": 10.167, "positions_angstrom": {"Al": [[1.245, 5.596, 8.527], [2.16, 2.902, 4.899], [5.942, 6.215, 7.246], [4.149, 4.251, 2.921], [8.827, 4.205, 7.325], [1.212, 2.509, 7.784], [1.915, 3.793, 0.785], [4.547, 0.919, 3.895], [8.779, 7.195, 7.805], [6.018, 3.668, 6.516], [5.53, 8.655, 1.779], [3.235, 7.608, 6.833], [9.623, 1.898, 5.253], [5.664, 8.273, 8.946], [2.264, 0.131, 5.534], [4.211, 1.633, 1.33], [3.098, 5.031, 6.074], [1.336, 0.819, 0.383]], "Mg": [[3.241, 0.013, 8.579], [3.296, 6.856, 1.116], [9.906, 9.408, 6.388], [9.996, 1.848, 2.493]], "O": [[9.676, 5.644, 8.011], [7.443, 8.911, 4.271], [7.235, 8.319, 1.564], [8.172, 4.023, 2.791], [4.794, 8.047, 0.282], [9.566, 2.82, 8.322], [4.616, 7.339, 7.876], [7.112, 7.337, 8.428], [7.749, 6.208, 4.019], [5.8, 2.241, 7.459], [1.902, 1.365, 8.878], [9.827, 1.498, 0.442], [2.45, 2.072, 1.109], [0.755, 2.402, 4.076], [6.198, 7.145, 5.814], [1.853, 9.337, 9.956], [9.648, 8.089, 2.868], [3.607, 9.483, 4.39], [6.083, 0.89, 4.658], [3.137, 4.854, 1.539], [2.241, 6.177, 7.201], [0.952, 0.091, 2.136], [8.299, 3.692, 0.223], [4.585, 7.551, 2.798], [3.331, 7.0, 5.16], [5.681, 5.027, 2.784], [8.77, 7.649, 6.104], [1.635, 4.051, 9.213], [2.697, 9.256, 6.945], [1.521, 6.821, 9.805], [9.565, 8.381, 0.357], [5.399, 9.991, 8.554], [8.804, 6.108, 1.258], [0.003, 8.333, 8.133], [2.115, 7.911, 2.852], [3.121, 4.336, 4.402], [8.475, 0.53, 6.015], [6.532, 3.833, 4.892], [0.92, 9.375, 4.688], [7.152, 4.789, 7.405], [0.328, 3.954, 1.591], [4.929, 1.871, 9.958], [7.5, 1.392, 9.317], [4.725, 4.891, 6.755], [3.255, 1.543, 5.058], [4.806, 0.121, 2.12], [2.021, 3.594, 6.559], [0.869, 1.165, 6.402], [4.423, 2.49, 2.837], [9.187, 3.449, 5.87], [8.633, 1.191, 3.724]], "Si": [[8.782, 2.313, 9.678], [0.825, 8.966, 3.098], [7.574, 0.34, 4.643], [8.714, 7.707, 1.581], [0.715, 8.239, 9.618], [5.945, 1.381, 8.796], [7.533, 7.473, 5.018], [8.971, 4.518, 1.48], [6.997, 4.768, 3.678], [3.461, 7.964, 3.856]]}}, "run_times": ["a learned potential's quench at 7 K/ps in LAMMPS, 4 melts to a run, 4 runs (396 to 399 atoms): 2,745 to 4,376 s each on 4 vCPUs (AMD EPYC, Intel Xeon).", "a learned potential's quench of 6 small cells in LAMMPS (83 atoms): 190 s on 4 vCPUs (AMD EPYC).", "r²SCAN relaxation, 6 runs (83 atoms): 16 to 36 s each on 16 vCPUs (AMD EPYC).", "r²SCAN single point, 6 runs (83 atoms): 5 to 14 s each on 16 vCPUs (AMD EPYC, Intel Xeon).", "HSE06 single point, 6 runs (83 atoms): 13 to 27 s each on 16 vCPUs (AMD EPYC, Intel Xeon)."]}